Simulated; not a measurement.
{"series": "Local modes of Se_Si–F_i in silicon, by charge", "what_changes": "the charge", "about": "These values are gathered from the members' own records, and the series may have further members that aren't given here. A pair of members is compared in the methods that have both. The methods disagree on it if two put it in opposite orders, each by more than any stated margin, and it's otherwise too close to tell if one is within that margin. Signs are counted likewise. A percentage is null where the mean size is within the margin. Agreement between methods doesn't show that they're right.", "quantities": [{"quantity": "the harmonic wavenumber of the highest local vibrational mode of the defect's light atoms and their neighbours, in cm⁻¹", "methods_and_checks": ["Plane-wave PAW DFT in VASP, by finite displacements, in cells of 64 to 224 sites. Each method relaxes the defect itself, on one fixed lattice. A mode counts as local only outside the host's phonon bands, so a defect with none may still vibrate faster than one whose mode lies in a gap between them. Another method's value is for the mode that is highest in r²SCAN, though it may not be that method's own highest. It's r²SCAN's value times their ratio, which may be from a smaller cell or fewer k-points. A small v is a vacancy. For modes of heavier atoms, r²SCAN passed a check against 45 measured lines in semiconductors, with none in an oxide. It found no mode for one. Its harmonic values of the rest were 2.0% off on average and 9% at worst, and its changes between defects in one host were 8% off, with the right sign in 269 of the 270 that were over 3%. HSE06 was about 2% off, and PBEsol and RPBE 3 to 4% too low."], "members": [{"member": "0", "note": "In r²SCAN it lies 58% above the host's phonon bands. The light atom with the largest share is F (63%), which is nearest to Si at 1.62 Å. A small gap between its levels may soften it.", "r²SCAN": 819.0, "HSE06": 831.0, "PBEsol": 776.0, "RPBE": 773.0}, {"member": "+1", "note": "In r²SCAN it lies 57% above the host's phonon bands. The light atom with the largest share is F (63%), which is nearest to Si at 1.62 Å.", "r²SCAN": 817.0, "HSE06": 826.0, "PBEsol": 771.0, "RPBE": 769.0}], "agreement": {"margin": 10.0, "all methods": {"on_each_member's_sign": {"agree": 2, "disagree": 0}, "on_each_pair's_order": {"agree": 0, "disagree": 0, "too_close_to_tell": 1}}, "HSE06 against r²SCAN": {"on_each_member's_sign": {"agree": 2, "disagree": 0}, "on_each_pair's_order": {"agree": 0, "disagree": 0, "too_close_to_tell": 1}, "mean_difference": 10.5, "mean_absolute_difference_as_percent_of_the_mean_size": 1.3, "mean_absolute_difference_in_changes_between_members_as_percent_of_their_mean_size": null}, "PBEsol against r²SCAN": {"on_each_member's_sign": {"agree": 2, "disagree": 0}, "on_each_pair's_order": {"agree": 0, "disagree": 0, "too_close_to_tell": 1}, "mean_difference": -44.5, "mean_absolute_difference_as_percent_of_the_mean_size": 5.4, "mean_absolute_difference_in_changes_between_members_as_percent_of_their_mean_size": null}, "RPBE against r²SCAN": {"on_each_member's_sign": {"agree": 2, "disagree": 0}, "on_each_pair's_order": {"agree": 0, "disagree": 0, "too_close_to_tell": 1}, "mean_difference": -47.0, "mean_absolute_difference_as_percent_of_the_mean_size": 5.7, "mean_absolute_difference_in_changes_between_members_as_percent_of_their_mean_size": null}}}]}